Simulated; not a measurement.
{"material": "P31c Si₃N₄(10-10) on Pnma GdScO₃(100)", "family": "junctions of semiconductors and insulators", "design": {"substrate": "GdScO3", "film": "Si3N4 P31c", "fit": 1}, "method": "One abrupt interface between two stoichiometric slabs in vacuum, at 0 K, with the film strained to the substrate. Indices are on the axes of each space group's standard setting. Each crystal was relaxed beforehand in r²SCAN+rVV10 in VASP. The learned potential PET-MAD ranked its faces and endings, and with D3 chose the arrangement, and but for magnetic metals and some other magnets set the film's thinning and inner displacements and each slab's far face, which DFT holds as they are. r²SCAN+rVV10 in our DFT code (PAW, 480 eV, dipole correction) relaxed up to 6 Å on each side of the interface, and the same atoms of each slab alone, for up to three pairs of endings. The values are those of the pair with the highest work of separation less the cost of its two cuts, which is the potential's less what the bare slabs gain in DFT. Band edges are those of the unstrained bulk crystals in HSE06, plus any spin–orbit shift from r²SCAN in VASP, lined up by the atoms' potentials in each slab's middle, and followed to the interface along any field there.", "check_against_measurements": {"summary": "The valence offsets were compared with published measurements on 103 pairs, whatever face was measured, and the conduction offsets on 40, many of them derived from measured gaps. They were 0.91 and 0.93 eV off (root mean square). Half of the valence offsets were within 0.38 eV, but 19 missed by over 1 eV, and the worst by 3.9 eV. Sorted afterwards, those with a face that is said to be made neutral by a partly filled plane, or with a warning of a field, did no better than predicting no change, and those with a gap of over 6 eV were about 1.2 eV off. The work and the dipole are unchecked. About a fifth of the library was added after this comparison: most of its magnets, ordered alloys and semimetals, every crystal of over 24 atoms, and those with Pr, Nd or a noble gas.", "properties": {"valence offset": {"bar": "missed, with a mean error in a change of 0.92 eV, against a bar of 0.35 and 1.76 for predicting no change", "least_change_taken_as_resolved": "0.95 eV"}, "conduction offset": {"bar": "missed, with a mean error in a change of 0.70 eV, against a bar of 0.35 and 1.42 for predicting no change", "least_change_taken_as_resolved": "0.95 eV"}}}, "known_limit": "Where our DFT code holds a lanthanide's 4f shell in the core, it uses pslibrary's PAW files with an added f projector. That projector was set by agreement with VASP, so a repeat in VASP isn't wholly independent.", "warnings": ["The 4f electrons of Gd are held in the core, as for a trivalent atom, by pslibrary's PAW files with an added f projector that was set by agreement with VASP.", "Only those faces of Si₃N₄ that have small cells were tried, so it may have one of lower energy.", "Nothing tests how far the two crystals would react in time, or whether this interface could be grown. Other faces, endings or oxygen contents can give very different values."], "caution": "Some of these results are doubtful; see the notes after them.", "substrate": {"formula": "GdScO3", "space_group": "Pnma", "lattice_lengths_A": [5.74, 7.91, 5.451], "face": "(100)", "cells_in_the_ending": 1, "outer_planes_before_relaxing": "O₂, GdO at 0.8 Å, Sc₂O at 1.2 Å, Gd at 1.5 Å", "on_the_relaxed_bare_face": "each element's outermost atom lies at a depth of 0.0 Å for O, 0.7 Å for Gd and 0.9 Å for Sc", "hse06_gap_eV": 6.28, "r2scan_rvv10_gap_without_spin_orbit_coupling_eV": 5.03, "spin_orbit_coupling_included": true, "bare_ionisation_energy_eV": 7.05, "bare_electron_affinity_eV": 0.76}, "film": {"formula": "Si3N4", "space_group": "P31c", "lattice_lengths_A": [7.744, 7.744, 5.614], "face": "(10-10)", "cells_in_the_ending": 1, "outer_planes_before_relaxing": "N₂, Si₂N at 0.5 Å, Si at 1.1 Å, Si at 1.7 Å (the cut goes through a plane of N₄, and leaves it partly filled, with N₂)", "on_the_relaxed_bare_face": "each element's outermost atom lies at a depth of 0.0 Å for N and 0.7 Å for Si", "note": "The lattice lengths are the unstrained crystal's, and the bare levels the strained film's.", "hse06_gap_eV": 6.14, "r2scan_rvv10_gap_without_spin_orbit_coupling_eV": 5.31, "spin_orbit_coupling_included": false, "bare_ionisation_energy_eV": 8.42, "bare_electron_affinity_eV": 2.28}, "fit": "1 cell of Si₃N₄(10-10) on 1 of GdScO₃(100), with [0001] along [001], in 43.1 Å² and 154 atoms; the film is strained by +2.1% and −2.9% in the plane and +0.2% along its normal", "values": {"valence_offset_eV": 1.87, "conduction_offset_eV": 1.73, "work_of_separation_J_per_m2": 3.58, "shortest_distance_across_A": 1.64, "interface_dipole_eV": 3.24, "alignment": "staggered (type II), with the lower conduction edge in GdScO₃ and the higher valence edge in Si₃N₄"}, "standard_errors": {}, "definitions": {"valence_offset_eV": "The film's valence edge less the substrate's.", "conduction_offset_eV": "The film's conduction edge less the substrate's.", "work_of_separation_J_per_m2": "The energy to part the interface into two relaxed slabs, with the film still strained.", "shortest_distance_across_A": "The shortest distance between an atom of the substrate and one of the film.", "interface_dipole_eV": "How far joining raises the film's levels against the substrate's, from where a common vacuum level puts them."}, "search": ["the learned potential PET-MAD, with D3's dispersion, relaxed 32 placings of 2 pairs of endings, and has a work of separation of 3.73 J/m² for this one", "GdScO₃ ends, before relaxing and in one cell of its face, in O₂, GdO at 0.8 Å, Sc₂O at 1.2 Å, Gd at 1.5 Å", "Si₃N₄ ends, before relaxing and in one cell of its face, in N₂, Si₂N at 0.5 Å, Si at 1.1 Å, Si at 1.7 Å (the cut goes through a plane of N₄, and leaves it partly filled, with N₂)", "the potential has no spin, and was given Y in place of Gd"], "other_endings": ["in the same DFT with Si₃N₄ ending in Si, SiN at 0.7 Å, N₄ at 1.2 Å, Si at 1.7 Å (the cut goes through a plane of Si₂, and leaves it partly filled, with Si), which ranks 0.66 J/m² behind: valence offset +2.18 eV, conduction offset +2.04 eV, dipole +1.74 eV and work of separation 2.79 J/m², with a bare ionisation energy of 6.61 eV for Si₃N₄ and Si–O nearest across (its joined cell's furthest atom, of Sc, moved 1.70 Å; less sure, for states deep in a bare slab's gap and a rearranged joined cell)"], "bonding": "shortest distance across 1.64 Å (Si–O, the film's atom first); contacts within 1.17 times their covalent radii and 0.7 Å of both atoms' shortest: Si–O 7.0 per nm² at 1.64–1.72 Å, N–Sc 7.0 per nm² at 2.04–2.47 Å, N–Gd 4.6 per nm² at 2.23–2.37 Å", "structure": {"cell_A": [[5.451, 0.0, 0.0], [0.0, 7.91, 0.0], [0.0, 0.0, 53.76]], "symbols": "O O Gd O Sc Sc O Gd O O O O Gd O Sc Sc O Gd O O O O Gd O Sc Sc O Gd O O O O Gd O Sc Sc O Gd O O O O Gd O Sc Sc O Gd O O O O Gd O Sc Sc O Gd O O O O Gd O Sc Sc O Gd O O N N N Si Si Si Si N N N N N Si Si Si Si N N N N N Si Si Si Si N N N N N N Si Si Si Si N N N N N Si Si Si Si N N N N N Si Si Si Si N N N N N N Si Si Si Si N N N N N Si Si Si Si N N N N N Si Si Si Si N N N", "substrate_atoms": 70, "positions_from_the_learned_potential_A": [[3.46, 3.82, 7.02], [3.46, 0.14, 7.02], [2.82, 5.93, 7.7], [0.58, 1.98, 7.46], [5.28, 0.12, 7.87], [5.28, 3.84, 7.87], [4.93, 5.93, 8.03], [2.66, 1.98, 8.01], [1.58, 4.5, 8.96], [1.58, 7.36, 8.96], [4.43, 3.44, 9.61], [4.43, 0.51, 9.61], [0.15, 5.93, 10.29], [2.0, 1.98, 10.28], [2.69, 0.02, 10.64], [2.69, 3.94, 10.64], [3.4, 5.93, 10.88], [5.34, 1.98, 11.03], [1.07, 4.5, 11.79], [1.07, 7.37, 11.79], [3.77, 3.44, 12.38], [3.77, 0.51, 12.38], [2.63, 5.93, 13.14], [0.68, 1.98, 13.19], [0.0, 0.0, 13.49], [0.0, 3.95, 13.49], [4.77, 5.93, 13.79], [2.83, 1.98, 13.85], [1.68, 4.47, 14.61], [1.68, 7.4, 14.61], [4.41, 3.44, 15.25], [4.41, 0.51, 15.25], [0.1, 5.93, 16.01], [2.05, 1.98, 16.07], [2.73, 0.0, 16.36], [2.73, 3.95, 16.36], [3.41, 5.93, 16.66], [5.35, 1.98, 16.72], [1.04, 4.47, 17.48], [1.04, 7.4, 17.48], [3.77, 3.44, 18.12], [3.77, 0.51, 18.12], [2.63, 5.93, 18.88], [0.68, 1.98, 18.94], [0.0, 0.0, 19.23], [0.0, 3.95, 19.23], [4.77, 5.93, 19.53], [2.83, 1.98, 19.59], [1.68, 4.47, 20.35], [1.68, 7.4, 20.35], [4.38, 3.46, 20.96], [4.42, 0.53, 20.95], [0.1, 5.94, 21.73], [2.07, 1.97, 21.8], [2.79, 7.87, 22.07], [2.72, 3.95, 22.06], [3.45, 5.92, 22.45], [5.34, 2.05, 22.39], [0.97, 4.47, 23.2], [1.17, 7.3, 23.28], [3.74, 3.54, 23.84], [3.96, 0.54, 23.68], [2.33, 5.68, 24.52], [0.63, 2.02, 24.45], [0.15, 0.15, 24.93], [5.31, 3.91, 25.21], [0.49, 6.08, 25.84], [2.78, 1.84, 25.03], [1.74, 3.7, 26.03], [1.71, 0.49, 26.47], [3.0, 4.09, 46.14], [1.2, 1.71, 46.74], [1.77, 6.8, 46.54], [0.98, 0.21, 46.04], [2.1, 2.7, 45.84], [1.98, 5.52, 45.54], [4.32, 4.48, 44.86], [0.42, 5.3, 44.63], [3.21, 5.66, 44.32], [0.11, 0.24, 44.51], [1.77, 2.48, 44.18], [4.43, 2.97, 43.96], [0.24, 1.8, 43.72], [0.22, 6.7, 43.47], [2.97, 2.82, 43.03], [2.96, 5.83, 42.68], [1.67, 6.94, 42.47], [4.49, 6.47, 42.18], [2.67, 4.22, 42.07], [0.45, 1.44, 42.04], [3.18, 1.51, 41.93], [1.83, 0.51, 41.57], [4.6, 1.58, 40.96], [4.6, 6.5, 40.45], [3.0, 3.98, 40.41], [4.5, 3.14, 40.17], [3.22, 5.63, 39.88], [1.88, 0.23, 39.86], [4.61, 0.23, 39.86], [0.5, 5.63, 39.83], [1.77, 3.14, 39.54], [0.27, 3.98, 39.3], [1.88, 6.5, 39.27], [1.88, 1.58, 38.76], [4.61, 0.53, 38.14], [0.49, 1.53, 37.74], [3.22, 1.45, 37.71], [5.4, 4.2, 37.62], [1.76, 6.42, 37.54], [4.49, 6.97, 37.23], [0.26, 5.77, 36.96], [0.26, 2.82, 36.61], [2.98, 6.78, 36.39], [2.98, 1.82, 36.03], [1.77, 3.02, 35.76], [4.48, 2.47, 35.45], [2.67, 0.24, 35.37], [0.49, 5.41, 35.28], [3.21, 5.48, 35.25], [1.88, 4.49, 34.85], [4.6, 5.54, 34.24], [4.6, 2.55, 33.73], [3.0, 0.03, 33.69], [4.5, 7.09, 33.45], [3.22, 1.68, 33.16], [1.88, 4.18, 33.14], [4.61, 4.18, 33.14], [0.5, 1.68, 33.11], [1.77, 7.09, 32.82], [0.27, 0.03, 32.58], [1.88, 2.54, 32.55], [1.89, 5.54, 32.04], [4.62, 4.49, 31.43], [0.51, 5.47, 31.03], [3.24, 5.44, 30.99], [5.4, 0.22, 30.89], [1.71, 2.5, 30.84], [4.45, 3.01, 30.54], [0.22, 1.81, 30.26], [0.3, 6.75, 29.87], [2.94, 2.82, 29.71], [3.02, 5.78, 29.3], [1.78, 6.95, 28.98], [4.58, 6.28, 28.7], [2.65, 4.2, 28.68], [0.43, 1.48, 28.59], [3.14, 1.46, 28.69], [1.81, 0.56, 28.09], [4.48, 1.48, 27.61], [4.7, 6.46, 26.96], [3.0, 4.02, 27.03], [4.19, 2.84, 26.64], [3.62, 5.38, 26.28], [4.38, 0.16, 26.57]], "relaxed_positions_A": [[3.46, 3.82, 7.02], [3.46, 0.14, 7.02], [2.82, 5.93, 7.7], [0.58, 1.98, 7.46], [5.28, 0.12, 7.87], [5.28, 3.84, 7.87], [4.93, 5.93, 8.03], [2.66, 1.98, 8.01], [1.58, 4.5, 8.96], [1.58, 7.36, 8.96], [4.43, 3.44, 9.61], [4.43, 0.51, 9.61], [0.15, 5.93, 10.29], [2.0, 1.98, 10.28], [2.69, 0.02, 10.64], [2.69, 3.94, 10.64], [3.4, 5.93, 10.88], [5.34, 1.98, 11.03], [1.07, 4.5, 11.79], [1.07, 7.37, 11.79], [3.77, 3.44, 12.38], [3.77, 0.51, 12.38], [2.63, 5.93, 13.14], [0.68, 1.98, 13.19], [0.0, 0.0, 13.49], [0.0, 3.95, 13.49], [4.77, 5.93, 13.79], [2.83, 1.98, 13.85], [1.68, 4.47, 14.61], [1.68, 7.4, 14.61], [4.41, 3.44, 15.25], [4.41, 0.51, 15.25], [0.1, 5.93, 16.01], [2.05, 1.98, 16.07], [2.73, 0.0, 16.36], [2.73, 3.95, 16.36], [3.41, 5.93, 16.66], [5.35, 1.98, 16.72], [1.04, 4.47, 17.48], [1.04, 7.4, 17.48], [3.77, 3.44, 18.12], [3.77, 0.51, 18.12], [2.63, 5.93, 18.88], [0.68, 1.98, 18.94], [0.0, 0.0, 19.23], [0.0, 3.95, 19.23], [4.77, 5.93, 19.53], [2.83, 1.98, 19.59], [1.68, 4.47, 20.35], [1.68, 7.4, 20.35], [4.38, 3.48, 20.95], [4.42, 0.52, 20.95], [0.11, 5.94, 21.75], [2.1, 1.96, 21.86], [2.79, 7.87, 22.09], [2.73, 3.95, 22.09], [3.42, 5.91, 22.42], [5.35, 2.06, 22.43], [0.98, 4.44, 23.22], [1.19, 7.33, 23.32], [3.75, 3.57, 23.87], [3.98, 0.48, 23.7], [2.36, 5.69, 24.55], [0.58, 2.02, 24.54], [0.15, 0.14, 24.99], [5.31, 3.91, 25.29], [0.47, 6.07, 25.88], [2.78, 1.82, 25.07], [1.74, 3.7, 26.08], [1.7, 0.46, 26.53], [2.99, 4.07, 46.22], [1.2, 1.69, 46.82], [1.76, 6.78, 46.62], [0.97, 0.19, 46.12], [2.09, 2.68, 45.92], [1.97, 5.5, 45.62], [4.31, 4.46, 44.94], [0.41, 5.28, 44.71], [3.2, 5.64, 44.4], [0.1, 0.22, 44.59], [1.76, 2.46, 44.25], [4.42, 2.96, 44.04], [0.23, 1.79, 43.8], [0.21, 6.68, 43.55], [2.96, 2.8, 43.11], [2.95, 5.81, 42.75], [1.66, 6.93, 42.55], [4.48, 6.45, 42.26], [2.66, 4.2, 42.15], [0.44, 1.42, 42.11], [3.17, 1.5, 42.0], [1.82, 0.49, 41.65], [4.59, 1.57, 41.03], [4.59, 6.48, 40.52], [2.99, 3.96, 40.49], [4.49, 3.12, 40.25], [3.21, 5.61, 39.96], [1.87, 0.21, 39.94], [4.6, 0.21, 39.93], [0.49, 5.62, 39.91], [1.76, 3.12, 39.62], [0.26, 3.97, 39.38], [1.87, 6.48, 39.34], [1.87, 1.56, 38.84], [4.6, 0.51, 38.22], [0.48, 1.51, 37.82], [3.21, 1.44, 37.79], [5.39, 4.18, 37.7], [1.75, 6.41, 37.62], [4.48, 6.95, 37.3], [0.25, 5.75, 37.04], [0.25, 2.8, 36.68], [2.97, 6.76, 36.46], [2.97, 1.8, 36.11], [1.76, 3.0, 35.84], [4.47, 2.45, 35.53], [2.66, 0.23, 35.45], [0.48, 5.39, 35.36], [3.2, 5.47, 35.33], [1.87, 4.47, 34.93], [4.59, 5.52, 34.31], [4.59, 2.53, 33.8], [2.99, 0.01, 33.77], [4.49, 7.07, 33.53], [3.21, 1.66, 33.24], [1.87, 4.16, 33.22], [4.6, 4.17, 33.21], [0.49, 1.66, 33.19], [1.76, 7.07, 32.9], [0.26, 0.01, 32.66], [1.87, 2.53, 32.62], [1.88, 5.52, 32.11], [4.61, 4.48, 31.5], [0.5, 5.45, 31.1], [3.23, 5.42, 31.06], [5.4, 0.2, 30.97], [1.7, 2.49, 30.92], [4.45, 2.99, 30.61], [0.21, 1.8, 30.34], [0.29, 6.74, 29.94], [2.93, 2.8, 29.78], [3.01, 5.76, 29.37], [1.77, 6.93, 29.04], [4.57, 6.28, 28.76], [2.64, 4.18, 28.75], [0.42, 1.45, 28.65], [3.13, 1.44, 28.75], [1.8, 0.54, 28.16], [4.47, 1.46, 27.68], [4.69, 6.45, 27.02], [2.98, 4.0, 27.1], [4.17, 2.82, 26.7], [3.62, 5.37, 26.36], [4.36, 0.15, 26.62]], "largest_force_eV_per_A": 0.058}, "notes_on_the_results": {"warnings": ["Si₃N₄'s bare levels, and so the dipole, are those of its partly filled plane, and may be far from a real surface's. So may the line-up, where the crystals hardly bond.", "The joined cell has rearranged, moving an atom of O in GdScO₃ by 1.3 Å, and another search could end elsewhere."]}, "run_times": ["structure search with the learned potential PET-MAD and D3 (154 atoms): 639 s on 16 vCPUs (AMD EPYC).", "r²SCAN+rVV10 potentials and edges of a bulk crystal in our DFT code (20 atoms): 10 s on 16 vCPUs (AMD EPYC).", "HSE06 band edges of a bulk crystal in our DFT code (20 atoms): 62 s on 60 vCPUs (AMD EPYC).", "r²SCAN+rVV10 potentials and edges of a bulk crystal in our DFT code (28 atoms): 8 s on 16 vCPUs (AMD EPYC).", "HSE06 band edges of a bulk crystal in our DFT code (28 atoms): 12 s on 16 vCPUs (AMD EPYC).", "r²SCAN+rVV10 relaxation of a slab in our DFT code, 3 runs (70 to 154 atoms): 115 to 1,155 s each on 16 vCPUs (AMD EPYC).", "r²SCAN+rVV10 single point of a slab in our DFT code, 3 runs (70 to 154 atoms): 70 to 439 s each on 16 vCPUs (AMD EPYC).", "r²SCAN+rVV10 relaxation of a slab in our DFT code, 2 runs (84 atoms): 55 to 73 s each on 16 vCPUs (AMD EPYC).", "r²SCAN+rVV10 single point of a slab in our DFT code, 2 runs (84 atoms): 28 to 42 s each on 16 vCPUs (AMD EPYC)."]}